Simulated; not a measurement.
{"material": "amorphous Si₈₁Ta₁₄Y₅ oxide", "family": "silicate, aluminate and oxynitride glasses", "design": {"Al": 0, "Mg": 0, "Sr": 0, "La": 0, "Y": 5, "Sc": 0, "Ta": 14, "Ti": 0, "nitrogen": 0}, "nominal_atomic_percent": {"Si": 26.6, "Ta": 4.6, "Y": 1.64, "O": 67.16}, "method": "One small cell of this glass, which a learned potential quenched from the melt. r²SCAN in the DFT code relaxed the atoms without spin, in a cell whose volume the potential had set, and HSE06 was run on the result. A gap lies between a cell's highest filled and lowest empty levels at Γ, so tail and defect states count. The formation energy is from the elements' crystals and O₂ and N₂ molecules, with no correction. The quench is many orders of magnitude faster than any real melt's, and the glass has no hydrogen or pores, so a deposited film may be denser or lighter. This composition may crystallise or unmix when it is really melted.", "check_against_measurements": "None of these values has been checked against measurements.", "atoms_in_the_cell": {"O": 53, "Si": 22, "Ta": 3, "Y": 1}, "shows_crystalline_order": false, "formation_energy_ev_per_atom": -2.973, "r2scan_gap_ev": 4.531, "hse06_gap_ev": 5.722, "relaxation": {"converged": true, "steps": 12, "energy_change_ev": -0.11, "largest_force_left_ev_per_angstrom": 0.039}, "structure_from_the_learned_potential": {"cubic_cell_side_angstrom": 10.708, "positions_angstrom": {"O": [[10.128, 7.504, 1.206], [8.694, 8.144, 3.382], [4.631, 8.764, 4.642], [5.243, 7.496, 2.343], [3.526, 3.649, 1.405], [4.955, 5.767, 4.616], [0.518, 0.0, 8.143], [0.185, 8.903, 4.492], [6.764, 0.949, 3.834], [5.204, 0.944, 7.795], [8.606, 2.4, 5.013], [9.101, 1.566, 0.036], [8.974, 10.604, 4.448], [9.646, 8.542, 8.213], [8.501, 6.345, 7.009], [7.667, 6.718, 1.51], [7.075, 7.951, 8.298], [0.022, 3.617, 4.297], [0.709, 8.95, 10.079], [7.116, 2.717, 8.262], [1.949, 0.154, 3.897], [7.401, 0.277, 9.213], [4.207, 3.157, 6.663], [2.664, 0.994, 7.161], [7.433, 0.683, 6.52], [4.338, 0.843, 5.28], [1.072, 4.333, 2.119], [5.706, 5.088, 1.445], [8.474, 8.643, 5.942], [7.024, 0.347, 1.175], [5.431, 3.36, 10.218], [10.423, 5.57, 8.618], [0.223, 1.769, 6.232], [1.273, 2.737, 8.43], [2.952, 6.056, 2.451], [4.689, 6.839, 7.983], [2.156, 5.512, 7.708], [7.994, 3.922, 10.469], [9.642, 5.693, 3.028], [2.174, 5.228, 10.612], [2.779, 6.836, 5.578], [9.052, 9.707, 0.241], [9.371, 3.315, 1.99], [0.466, 9.76, 1.928], [1.484, 8.198, 7.615], [4.735, 0.16, 2.477], [10.614, 3.703, 10.438], [2.562, 8.623, 3.229], [0.234, 6.355, 6.156], [5.782, 7.14, 10.453], [6.555, 5.272, 8.722], [5.815, 2.53, 1.997], [9.72, 4.018, 6.69]], "Si": [[6.142, 1.005, 2.352], [0.43, 9.113, 8.481], [9.258, 9.036, 4.595], [1.19, 9.508, 3.358], [9.262, 3.125, 0.382], [10.449, 9.002, 0.67], [2.44, 4.862, 1.501], [8.119, 0.285, 10.684], [4.116, 1.571, 6.745], [8.399, 7.927, 7.384], [1.676, 6.814, 6.759], [5.112, 3.65, 1.094], [6.804, 1.137, 7.956], [1.15, 1.365, 7.505], [9.873, 5.552, 7.077], [10.021, 2.922, 5.551], [10.373, 4.255, 2.865], [6.006, 6.841, 8.868], [7.897, 0.968, 4.983], [6.78, 3.823, 9.402], [9.027, 6.995, 2.292], [6.086, 6.649, 1.259]], "Ta": [[1.127, 4.477, 9.217], [3.984, 7.063, 3.761], [3.809, 10.304, 4.005]], "Y": [[4.265, 5.282, 6.618]]}}, "structure_relaxed_by_dft": {"cubic_cell_side_angstrom": 10.708, "positions_angstrom": {"O": [[10.14, 7.493, 1.237], [8.655, 8.112, 3.38], [4.622, 8.786, 4.587], [5.257, 7.526, 2.317], [3.512, 3.654, 1.388], [4.907, 5.805, 4.546], [0.484, 10.706, 8.158], [0.145, 8.962, 4.457], [6.721, 1.088, 3.875], [5.208, 0.928, 7.839], [8.657, 2.397, 5.045], [9.186, 1.488, 0.068], [8.884, 10.599, 4.395], [9.659, 8.515, 8.186], [8.491, 6.333, 6.992], [7.674, 6.688, 1.478], [7.078, 7.967, 8.279], [0.071, 3.641, 4.316], [0.684, 8.933, 10.081], [7.123, 2.719, 8.281], [1.92, 0.217, 3.858], [7.397, 0.289, 9.247], [4.173, 3.107, 6.695], [2.669, 0.914, 7.215], [7.425, 0.701, 6.536], [4.314, 0.798, 5.325], [1.072, 4.356, 2.1], [5.654, 5.129, 1.41], [8.465, 8.649, 5.934], [7.063, 0.38, 1.227], [5.407, 3.405, 10.18], [10.409, 5.592, 8.635], [0.283, 1.768, 6.235], [1.31, 2.714, 8.443], [2.949, 6.088, 2.394], [4.799, 6.668, 7.941], [2.122, 5.501, 7.697], [7.968, 3.788, 10.58], [9.629, 5.668, 3.029], [2.142, 5.203, 10.581], [2.756, 6.836, 5.562], [9.005, 9.643, 0.243], [9.426, 3.254, 2.02], [0.433, 9.785, 1.904], [1.503, 8.213, 7.62], [4.737, 0.22, 2.491], [10.593, 3.682, 10.415], [2.543, 8.689, 3.252], [0.219, 6.4, 6.173], [5.781, 7.181, 10.429], [6.769, 5.299, 8.851], [5.828, 2.573, 1.949], [9.79, 4.02, 6.716]], "Si": [[6.141, 1.06, 2.366], [0.432, 9.102, 8.481], [9.222, 9.037, 4.569], [1.164, 9.569, 3.337], [9.291, 3.054, 0.419], [10.427, 8.985, 0.672], [2.44, 4.876, 1.471], [8.127, 0.266, 0.001], [4.108, 1.528, 6.794], [8.399, 7.918, 7.367], [1.676, 6.83, 6.76], [5.093, 3.68, 1.051], [6.801, 1.142, 7.984], [1.165, 1.343, 7.536], [9.879, 5.571, 7.087], [10.077, 2.922, 5.569], [10.39, 4.247, 2.872], [6.07, 6.802, 8.869], [7.878, 0.994, 4.997], [6.814, 3.811, 9.444], [9.017, 6.972, 2.291], [6.084, 6.669, 1.224]], "Ta": [[1.103, 4.458, 9.19], [3.981, 7.111, 3.702], [3.779, 10.335, 3.988]], "Y": [[4.186, 5.24, 6.528]]}}, "run_times": ["a learned potential's quench at 7 K/ps in LAMMPS, 4 melts to a run, 4 runs (399 to 402 atoms): 3,574 to 4,362 s each on 4 vCPUs (AMD EPYC).", "a learned potential's quench of 6 small cells in LAMMPS (82 atoms): 212 s on 4 vCPUs (AMD EPYC).", "r²SCAN relaxation, 6 runs (79 to 82 atoms): 26 to 124 s each on 16 vCPUs (AMD EPYC).", "r²SCAN single point, 6 runs (79 to 82 atoms): 6 to 8 s each on 16 vCPUs (AMD EPYC).", "HSE06 single point, 6 runs (79 to 82 atoms): 12 to 34 s each on 16 vCPUs (AMD EPYC, Intel Xeon)."]}